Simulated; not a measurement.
{"reaction": "Ru(cymene)(tmm) + OH → Ru(cyclo[C(CH(CH3)2)CHCHC(CH2)CHCH])(tmm) + H2O", "what": "Abstraction in the gas: OH takes H from C.", "abbreviations": {"tmm": "trimethylenemethane, C4H6", "cymene": "p-cymene, C10H14"}, "about": "One reaction of two uncharged molecules in the gas. The first is a precursor for atomic layer or chemical vapour deposition, a fragment of one or the product of its earlier exchanges, and the other a co-reactant, etchant, by-product or radical that it may meet. Such reactions run where doses overlap, and are only analogues of those on a surface. The reaction was listed by rule, so the same pair may react faster in another way, and its molecules may never have been made. Each is taken as a monomer, though some, such as BH3 and many of Al's, dimerise. Formulas show which atoms are joined, and no multiple bonds.", "method": {"program": "PySCF 2.15.1, in Gaussian basis sets with density fitting. Elements beyond Kr have scalar-relativistic core potentials, and lighter ones no relativity.", "search": "The learned potential OrbMol-v2 searched each molecule's shapes, conformers and spins. It sought the path from random guesses with the bonds half made, and by drawing the free molecules together, and followed each saddle down on both sides. Isomers of one complex are taken to interconvert freely.", "structures": "The lowest few forms of each molecule and the lowest path's saddles were relaxed in ωB97X-D3(BJ), in def2-TZVP with def2-SVP on C and H. So were that path's intermediates, and the reactants' complex and the deepest one where the potential binds them by over 34 kJ/mol, in one whole spin. That functional also gave the harmonic vibrations (by finite differences), the dipoles, the Mayer bond orders and the Hirshfeld charges, whose free atoms are spherical, spin-restricted Hartree–Fock ones.", "energies": "Single points on those structures in def2-TZVPD, with no counterpoise correction. ωB97M-V is the main method, and each molecule has the spin that is lowest in it. Open shells are unrestricted, and so is a singlet saddle, pair's complex or molecule with a partly filled d shell, where ωB97X-D3(BJ) finds that lower. Those states were tested for stability only in that functional, from which the others start. The d⁰ molecules of Cr, Ru and Os were tested too, unless a doubt says otherwise, but are taken as open shells only where all four functionals prefer that by 8 kJ/mol or more, since exact exchange favours it. Other singlet molecules are restricted and untested. r²SCAN has no exact exchange, and usually puts barriers too low. Spin–orbit coupling is left out, but for the levels of free O, OH and halogen atoms, which are from separate first-order PBE0 runs in our DFT code.", "thermal_terms": "Ideal gases at 1 bar, of rigid rotors with unscaled harmonic vibrations, each in one conformer. The entropy of modes under about 100 cm⁻¹ is damped by Grimme's formula. All the methods share these terms.", "rates": "Transition-state theory from the free reactants over each saddle, with Eckart's tunnelling. That is in series with their meeting, as hard spheres 5 Å across, and with the products' parting, by detailed balance with such a meeting (or for a single product, with its falling apart at kT/h). They're forward rates, in the limit of high pressure, with any complex in a steady state. An error of 10 kJ/mol changes one eightfold at 300 °C. The shared entropies' error can be tenfold too, and isn't in the spread."}, "known_errors": ["Against measurements on small molecules, ωB97M-V missed three of our five marks. Its reaction enthalpies are off by 7 kJ/mol on average (8%) in 27 cases with no transition metal, which passed, and by 20 (24%) in 14 with one, which missed. Its 16 rates of abstraction are off threefold on average, which passed. Its 12 other rates are off twentyfold, and their changes between like cases by 106%, which missed. The worst are its only two of transition metals: Ti(NMe2)4 with NH3 is ten million times too slow, for no known reason, and Fe(CO)4 with H2, which changes spin, 20,000 times too fast. Its 20 activation energies are off by 7 kJ/mol (42%), which missed. In that order CCSD(T), which lacks that Ti case, is off by 6%, 16%, elevenfold, eightfold and 21%. Four more cases have no calculated rate. Nearly all the rates are of silanes and germanes, and none is of Mo, W, Ru, Rh or Ir, nor of an exchange between centres, a silylation, an addition to an oxo or a transfer of O.", "In 47 random cases with a rate, most of them small, a separate search from other random starts gave one over ten times higher in 1 (2%), by 300,000 times, and over ten times lower in 2.", "DFT refines only the potential's lowest saddle for a stage, unless that fails. "], "molecules": {"Ru(cymene)(tmm)": {"spin": "singlet", "reacting_bonds": ["C–H 1.10 Å, order 0.96"], "charges_e": ["Ru +0.34", "C -0.10"], "dipole_D": 2.53, "symmetry_number": 1}, "OH": {"spin": "doublet", "dipole_D": 1.75, "symmetry_number": 1}, "Ru(cyclo[C(CH(CH3)2)CHCHC(CH2)CHCH])(tmm)": {"spin": "doublet", "charges_e": ["Ru +0.35"], "dipole_D": 2.05, "symmetry_number": 1}, "H2O": {"spin": "singlet", "reacting_bonds": ["O–H 0.96 Å, order 1.00"], "dipole_D": 2.05, "symmetry_number": 2}}, "reaction_enthalpy_at_298_K_kJ_mol": {"ωB97M-V": -104.9, "PW6B95-D3(BJ)": -113.6, "PBE0-D3(BJ)": -111.7, "r²SCAN-D4": -121.7, "range": "16.8 kJ/mol, 15% of their mean size", "signs": "agree"}, "of_which_zero_point_kJ_mol": -1.6, "reaction_entropy_at_298_K_J_mol_K": 1.1, "ωB97M-V_reaction_free_energy_at_1_bar_kJ_mol": {"100 °C": -105.4, "200 °C": -105.9, "300 °C": -106.3, "400 °C": -106.9}, "paths": [{"whole_spin": "doublet", "tries": 224, "path": "The lowest found. A lower one may exist.", "stages": [{"saddle_between": "the reactants' complex and the products' complex, by descents on the potential, whose saddle is like this one", "imaginary_mode_cm-1": "1525i", "enthalpy_over_the_free_reactants_at_298_K_kJ_mol": {"ωB97M-V": -40.9, "PW6B95-D3(BJ)": -48.7, "PBE0-D3(BJ)": -50.2, "r²SCAN-D4": -73.8, "range": "32.9 kJ/mol, 62% of their mean size", "signs": "agree"}, "of_which_zero_point_kJ_mol": 0.5, "entropy_at_298_K_J_mol_K": -165.0, "parting": ["C–H 1.41 Å, order 0.52"], "forming": ["O–H 1.24 Å, order 0.44"], "other_bonds_between_the_two": ["Ru–O 2.15 Å, order 0.45"], "charge_on_the_first_reactants_atoms_e": 0.16, "spin_on_them": 0.93, "structure_Å": "Ru 0.00 0.00 0.00; C 0.68 1.27 -1.56; H 1.42 2.02 -1.28; H -0.16 1.61 -2.17; C 1.12 -0.10 -1.68; C 0.11 -1.10 -1.85; H -0.73 -0.88 -2.52; H 0.40 -2.15 -1.79; C 2.02 -0.44 -0.61; H 2.77 0.30 -0.30; H 2.33 -1.48 -0.50; C -2.71 1.79 1.55; H -3.72 1.49 1.85; H -2.55 2.87 1.52; H -2.48 1.25 0.27; C -1.64 0.97 1.99; C -1.84 -0.42 2.21; H -2.86 -0.80 2.28; C -0.77 -1.32 2.16; H -0.98 -2.39 2.23; C 0.58 -0.90 2.09; C 1.74 -1.85 2.32; H 2.62 -1.39 1.85; C 2.02 -1.97 3.82; H 2.22 -0.99 4.28; H 2.90 -2.61 4.01; H 1.16 -2.41 4.35; C 1.52 -3.23 1.69; H 0.74 -3.79 2.21; H 2.44 -3.82 1.74; H 1.22 -3.14 0.63; C 0.81 0.51 1.99; H 1.83 0.90 2.02; C -0.27 1.40 1.82; H -0.07 2.46 1.68; O -1.97 0.59 -0.65; H -2.53 -0.18 -0.80"}], "lowest_complexes_found": [{"what": "the reactants' complex", "enthalpy_over_the_free_reactants_at_298_K_kJ_mol": {"ωB97M-V": -142.6, "PW6B95-D3(BJ)": -140.1, "PBE0-D3(BJ)": -140.1, "r²SCAN-D4": -156.8, "range": "16.7 kJ/mol, 12% of their mean size", "signs": "agree"}, "entropy_at_298_K_J_mol_K": -125.4, "parting": ["C–H 1.10 Å, order 0.96"], "forming": ["O–H 4.77 Å, order 0.00"], "other_bonds_between_the_two": ["Ru–O 1.93 Å, order 0.87"], "charge_on_the_first_reactants_atoms_e": 0.28, "spin_on_them": 0.91}]}], "rates": {"°C": [100, 200, 300, 400], "log10_rate_constant_cm3_per_molecule_and_s": {"ωB97M-V": [-9.6, -10.3, -10.8, -11.2], "PW6B95-D3(BJ)": [-9.3, -9.6, -10.2, -10.6], "PBE0-D3(BJ)": [-9.3, -9.5, -10.0, -10.5], "r²SCAN-D4": [-9.3, -9.2, -9.2, -9.3], "range": [0.3, 1.1, 1.6, 1.9]}, "ωB97M-V_log10_chance_per_collision": [-0.3, -1.1, -1.7, -2.1], "ωB97M-V_limited_at_300_°C_by": "a saddle", "ωB97M-V_tunnelling_factor_at_the_highest_saddle": [1.0, 1.0, 1.0, 1.0]}, "doubts": ["Some of these results are doubtful; see the notes after them."], "notes_on_the_results": {"doubts": ["Its highest saddle lies below the free reactants in electronic energy, where transition-state theory overstates the rate. No barrier was sought on the way into the complex before it."]}, "run_times": ["search over shapes, conformers and spins, with the learned potential OrbMol-v2, 2 runs (34 to 35 atoms): 270 to 323 s each on 16 vCPUs (AMD EPYC).", "ωB97X-D3(BJ) relaxations and vibrations, and single points in four functionals, in PySCF, 2 runs (34 to 35 atoms): 7,254 to 8,471 s each on 16 vCPUs (AMD EPYC).", "search over shapes, conformers and spins, with the learned potential OrbMol-v2, 2 runs (2 to 3 atoms): 9 to 13 s each on 4 vCPUs (Intel Xeon).", "ωB97X-D3(BJ) relaxations and vibrations, and single points in four functionals, in PySCF, 2 runs (2 to 3 atoms): 7 to 18 s each on 4 vCPUs (AMD EPYC).", "search for a reaction's path, with the learned potential OrbMol-v2, 2 runs (37 atoms): 2,391 to 2,613 s each on 16 vCPUs (AMD EPYC).", "ωB97X-D3(BJ) saddle search and vibrations, and single points in four functionals, in PySCF (37 atoms): 10,936 s on 16 vCPUs (AMD EPYC).", "ωB97X-D3(BJ) relaxation of a complex, its vibrations, and single points in four functionals, in PySCF (37 atoms): 16,651 s on 16 vCPUs (AMD EPYC)."]}